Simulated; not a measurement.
{"formula": "Pt6InAs", "space_group": "P4/mmm", "property": "plasma frequency and Fermi velocity", "method": {"name": "r²SCAN", "program": "The DFT code and BoltzTraP2 26.3.1", "known_error": "In our tests on 28 metals, its plasma frequencies missed the measured ones by 13% in the median and were mostly too high, most of all in the magnets Fe and FeSn, at 1.7 and 2.6 times the measured."}, "notes": ["BoltzTraP2 interpolated the bands from 160 irreducible k-points. The sums over the Fermi surface are at 300 K, without spin–orbit coupling. The plasma frequency is Drude's, unscreened. All electrons are taken to have one mean free path λ, which isn't calculated. Correlations that make electrons heavier are left out."], "values": {"plasma_frequency_eV": 2.86, "rms_fermi_velocity_1e5_m_per_s": 2.85, "resistivity_times_mean_free_path_1e-16_ohm_m2": 18.4, "lowest_plasma_frequency_eV": 2.8, "highest_plasma_frequency_eV": 2.9, "resistivity_times_mean_free_path_along_best_axis_1e-16_ohm_m2": 17.6, "resistivity_times_mean_free_path_along_worst_axis_1e-16_ohm_m2": 20.2}, "structure": {"cell": {"a": 4.007, "c": 7.919}, "sites": [["Pt", "1a", 0, 0, 0], ["Pt", "1b", 0, 0, 0.5], ["Pt", "4i", 0, 0.5, 0.255], ["In", "1c", 0.5, 0.5, 0], ["As", "1d", 0.5, 0.5, 0.5]], "relaxed_in": "r²SCAN", "starting_structure": "a guess, made by putting other elements into a known structure and scaling its cell"}, "ground_state": {"method": "r²SCAN", "program": "dft", "energy_above_hull_meV_per_atom": 153, "magnetic_order": "none"}, "notes_on_the_results": {"notes": ["The plasma frequency is 2.90 eV in the ab plane and 2.80 along c, with a root mean square of 2.86. On their own k-mesh, these sums have 0.61 states per eV and atom at the Fermi level.", "The resistivity times λ is 17.6 × 10⁻¹⁶ Ω m² in the ab plane and 20.2 along c, with a harmonic mean of 18.4."]}, "run_times": {"this_property": ["r²SCAN single point with band energies, 2 runs (8 atoms, 384 k-points): 16 s (bands at 65 k-points) and 24 s (bands at 160 k-points) on 4 vCPUs (AMD EPYC).", "r²SCAN single point with band energies (8 atoms, 384 k-points, bands at 320 k-points): 13 s on 16 vCPUs (AMD EPYC).", "BoltzTraP2, band interpolation and Boltzmann transport, 2 runs (8 atoms, 6 bands): 3 s (65 irreducible k-points) and 4 s (160 irreducible k-points) on 4 vCPUs (Intel Xeon).", "Together these used 6.6 vCPU-minutes."]}}